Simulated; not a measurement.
{"property": "segregation of a dopant, solute or vacancy to a planar fault", "host": "BN", "host_structure": "zinc-blende", "fault": "coherent twin boundary on (1 1 1)", "guest": "Tl on a site of B, neutral", "series": ["Guests on sites of B at the coherent twin boundary on (1 1 1) in zinc-blende BN"], "definition": "A segregation energy is that of the cell with the guest at a site, less that with it at the reference, 7.6 Å from the fault's middle. A negative one means that the fault binds the guest. The twin is a rotated one, which keeps the crystal's polarity. The record is for this charge alone, which needn't be the stable one.", "method": "r²SCAN in our DFT code, with plane waves and PAW, in a fixed periodic cell of 384 sites, in which the faults lie 17 Å apart and the guest 8.8 Å from its images. The learned potential PET-MAD, which knows no charge, relaxed 24 starts, with the guest or its neighbours pushed off each site. r²SCAN relaxed every atom, from each ideal site, shaken and without symmetry. The plane waves faded out smoothly about a cutoff of 510 eV, with Gaussian smearing of 0.01 eV, and energies are taken to zero width. The k-mesh was 3×3×1, shifted off Γ. Our DFT code's search for lower electronic states ran on each final structure, and included magnetic ones. HSE06 and PBEsol repeated the main sites as single points on r²SCAN's structures, at 480 and 480 eV. The structures were scaled by 0.999 for PBEsol, which brings the pure host to that functional's own volume. As one of a random few per cent, r²SCAN's single points were repeated in VASP 6.6.1, at 520 eV and from our DFT code's moments. There is no spin–orbit coupling, and no vibration or temperature. Neighbours are listed out to 1.91 Å, or to 1.22 times the nearest one's distance if that is more.", "known_errors": "No segregation energy has been checked against a measurement. Wider or longer cells moved ten guests' energies by 0.003 eV (3%) on average, and at most by 0.019. A search with about three times the starts, and harder shakes, changed one of 32 cases drawn at random by over 0.01 eV: an interstitial H, by 0.08. None of those guests had a lone pair.", "segregation_energy_on_the_site_nearest_the_fault's_middle_eV": {"r2SCAN": -0.271, "HSE06": -0.257, "PBEsol": -0.252, "r2SCAN in VASP": -0.271}, "agreement": "The methods agree on the sign. They span 0.019, or 7% of their mean size.", "lowest_site_near_the_fault": {"height_ang": 1.31, "segregation_energy_eV": {"r2SCAN": -0.28, "HSE06": -0.264, "PBEsol": -0.245, "r2SCAN in VASP": -0.276}}, "sites": [{"height_ang": -0.79, "segregation_energy_eV": {"r2SCAN": -0.271, "HSE06": -0.257, "PBEsol": -0.252, "r2SCAN in VASP": -0.271}, "r2SCAN": {"without_the_guest": {"stacking": "hexagonal", "neighbours_ang": "3 N at 1.564, 1 N at 1.576", "bader_charge_e": 2.26}, "neighbours_ang": "1 N at 1.950, 3 N at 1.961", "move_off_the_site_ang": 0.04, "bader_charge_e": 1.35, "gap_on_a_mesh_that_misses_the_band_edges_eV": 5.18}}, {"height_ang": 1.31, "segregation_energy_eV": {"r2SCAN": -0.28, "HSE06": -0.264, "PBEsol": -0.245, "r2SCAN in VASP": -0.276}, "r2SCAN": {"without_the_guest": {"stacking": "cubic", "neighbours_ang": "4 N at 1.564", "bader_charge_e": 2.27}, "neighbours_ang": "1 N at 1.947, 3 N at 1.974", "move_off_the_site_ang": 0.03, "bader_charge_e": 1.38, "gap_on_a_mesh_that_misses_the_band_edges_eV": 5.18}}, {"height_ang": -2.88, "segregation_energy_eV": {"r2SCAN": 0.056}, "r2SCAN": {"without_the_guest": {"stacking": "cubic", "neighbours_ang": "4 N at 1.563", "bader_charge_e": 2.26}, "neighbours_ang": "1 N at 1.951, 3 N at 1.956", "move_off_the_site_ang": 0.01, "bader_charge_e": 1.36, "gap_on_a_mesh_that_misses_the_band_edges_eV": 5.19}}, {"height_ang": 3.39, "segregation_energy_eV": {"r2SCAN": 0.0}, "r2SCAN": {"without_the_guest": {"stacking": "cubic", "neighbours_ang": "4 N at 1.563", "bader_charge_e": 2.26}, "neighbours_ang": "4 N at 1.956", "move_off_the_site_ang": 0.02, "bader_charge_e": 1.36, "gap_on_a_mesh_that_misses_the_band_edges_eV": 5.17}}, {"height_ang": -7.04, "segregation_energy_eV": {"r2SCAN": 0.0}, "r2SCAN": {"without_the_guest": {"stacking": "cubic", "neighbours_ang": "4 N at 1.563", "bader_charge_e": 2.26}, "neighbours_ang": "4 N at 1.956", "move_off_the_site_ang": 0.02, "bader_charge_e": 1.35, "gap_on_a_mesh_that_misses_the_band_edges_eV": 5.22}}, {"height_ang": 7.56, "role": "the reference", "stands_at_eV": 0.0, "r2SCAN": {"without_the_guest": {"stacking": "cubic", "neighbours_ang": "4 N at 1.563", "bader_charge_e": 2.26}, "neighbours_ang": "4 N at 1.956", "move_off_the_site_ang": 0.02, "bader_charge_e": 1.35, "gap_on_a_mesh_that_misses_the_band_edges_eV": 5.2}}], "change_in_the_fault's_energy_for_each_percent_of_those_sites_mJ_per_m2": {"about": "It's an estimate for dilute guests spread at random, with no segregation. One part sums the energies on the 4 atomic planes of B nearest the fault, and is uncertain by about 0.6, from the reference alone. The other is from the fault's own stress, as each per cent changes the lattice by +0.511%, taken as alike along all axes.", "r2SCAN": -6.9, "its_parts": {"from_the_sites": -14.1, "from_the_lattice": 7.2}}, "relaxation_volume_at_the_reference_from_the_cell's_pressure_r2SCAN_ang3": 18.1, "clean_fault_r2SCAN": {"energy_mJ_per_m2": 93.8, "expansion_along_the_normal_ang": 0.019, "volume_for_each_site_ang3": 5.89}, "perfect_crystal_r2SCAN": {"space_group": "F-43m (216)", "unstrained_cell_to_which_the_indices_refer": {"a_ang": 3.61, "b_ang": 3.61, "c_ang": 3.61, "alpha": 90.0, "beta": 90.0, "gamma": 90.0}, "bulk_modulus_at_fixed_shape_and_sites_GPa": 391, "unstrained_gap_eV": 5.0}, "structures_r2SCAN": {"about": "The atoms are those nearest the guest, in Å from it, with z along the fault's normal.", "cell_ang": [[7.657, -4.421, 0.0], [0.0, 8.842, 0.0], [0.0, 0.0, 33.382]], "at_a_height_of_-0.79_ang": ["Tl 0.000 0.000 0.000", "N 0.000 0.000 1.950", "N 1.584 0.914 -0.707", "N -1.584 0.914 -0.707", "N 0.000 -1.829 -0.707", "B 1.355 2.260 -0.068", "B 2.635 0.043 -0.068", "B -1.280 -2.304 -0.068", "B 1.280 -2.304 -0.068", "B -2.635 0.043 -0.068", "B -1.355 2.260 -0.068", "B -1.300 0.751 2.180", "B 0.000 -1.501 2.180", "B 1.300 0.751 2.180", "B -1.344 0.776 -2.196", "B 0.000 -1.552 -2.196", "B 1.344 0.776 -2.196"], "at_the_reference": ["Tl 0.000 0.000 0.000", "N 0.000 0.000 1.953", "N 1.586 0.916 -0.688", "N 0.000 -1.832 -0.689", "N -1.586 0.916 -0.688", "B 2.636 0.037 -0.051", "B -1.286 -2.301 -0.051", "B 1.286 -2.301 -0.051", "B -2.636 0.037 -0.051", "B -1.350 2.264 -0.051", "B 1.350 2.264 -0.051", "B -1.296 -0.748 2.177", "B 1.296 -0.748 2.177", "B 0.000 1.497 2.177", "B 1.346 0.777 -2.178", "B 0.000 -1.554 -2.178", "B -1.346 0.777 -2.178"]}, "run_times": ["r²SCAN relaxation of the perfect crystal, in our DFT code (2 atoms): 6 s on 8 vCPUs (AMD EPYC).", "r²SCAN relaxation of a fault, with single points of it and of the perfect crystal, in our DFT code (32 atoms): 139 s on 16 vCPUs (Intel Xeon).", "a search of a guest's sites and forms on the learned potential PET-MAD (384 atoms): 716 s on 16 vCPUs (AMD EPYC).", "r²SCAN runs of the wide cell without a guest, in our DFT code, 2 runs (384 atoms): 29 to 224 s each on 16 vCPUs (AMD EPYC, Intel Xeon).", "r²SCAN relaxation and single point of a guest at one site, in our DFT code, 6 runs (384 atoms): 499 to 1,218 s each on 16 vCPUs (AMD EPYC, Intel Xeon).", "HSE06 single points on r²SCAN's structures, in our DFT code (384 atoms): 3,330 s on 32 vCPUs (AMD EPYC).", "PBEsol search for the perfect crystal's volume, in our DFT code (2 atoms): 4 s on 8 vCPUs (AMD EPYC).", "PBEsol single points on r²SCAN's structures, in our DFT code, 3 runs (384 atoms): 274 to 377 s each on 16 vCPUs (AMD EPYC, Intel Xeon)."]}